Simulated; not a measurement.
{"material": "amorphous Si₈₀Sr₂₀ oxide", "family": "silicate, aluminate and oxynitride glasses", "design": {"Al": 0, "Mg": 0, "Sr": 20, "La": 0, "Y": 0, "Sc": 0, "Ta": 0, "Ti": 0, "nitrogen": 0}, "nominal_atomic_percent": {"Si": 28.57, "Sr": 7.14, "O": 64.29}, "method": "One small cell of this glass, which a learned potential quenched from the melt. r²SCAN in the DFT code relaxed the atoms without spin, in a cell whose volume the potential had set, and HSE06 was run on the result. A gap lies between a cell's highest filled and lowest empty levels at Γ, so tail and defect states count. The formation energy is from the elements' crystals and O₂ and N₂ molecules, with no correction. The quench is many orders of magnitude faster than any real melt's, and the glass has no hydrogen or pores, so a deposited film may be denser or lighter. This composition may crystallise or unmix when it is really melted.", "check_against_measurements": "None of these values has been checked against measurements.", "atoms_in_the_cell": {"O": 52, "Si": 23, "Sr": 6}, "shows_crystalline_order": false, "formation_energy_ev_per_atom": -3.0, "r2scan_gap_ev": 4.564, "hse06_gap_ev": 5.647, "relaxation": {"converged": true, "steps": 7, "energy_change_ev": -0.12, "largest_force_left_ev_per_angstrom": 0.034}, "structure_from_the_learned_potential": {"cubic_cell_side_angstrom": 10.701, "positions_angstrom": {"O": [[1.057, 7.274, 1.726], [1.903, 8.168, 5.953], [5.465, 8.801, 7.464], [6.92, 9.795, 0.315], [6.865, 0.86, 5.798], [0.596, 2.062, 7.905], [5.517, 5.819, 3.333], [9.668, 0.67, 1.02], [2.164, 3.847, 6.66], [5.478, 4.978, 0.755], [7.052, 7.174, 6.152], [9.238, 0.715, 6.811], [3.624, 6.718, 1.607], [0.971, 7.473, 8.277], [2.425, 6.471, 3.97], [0.046, 4.455, 3.731], [10.314, 6.388, 10.284], [2.146, 0.847, 5.619], [9.348, 2.983, 10.419], [0.706, 10.024, 7.421], [8.605, 2.874, 2.096], [1.959, 4.795, 2.04], [4.401, 1.887, 4.943], [10.203, 3.677, 6.175], [4.8, 8.501, 9.983], [3.799, 3.305, 9.875], [3.01, 9.077, 8.163], [0.313, 4.832, 8.318], [9.238, 6.02, 5.369], [5.813, 2.319, 0.498], [1.405, 0.155, 10.632], [4.717, 0.266, 8.941], [3.16, 0.59, 3.024], [4.342, 7.128, 5.708], [5.469, 10.375, 3.94], [6.371, 4.071, 9.314], [6.079, 7.486, 1.389], [9.103, 6.891, 1.781], [7.613, 4.841, 7.192], [0.51, 2.649, 1.805], [8.457, 9.526, 4.946], [5.219, 3.643, 6.904], [3.406, 8.806, 3.841], [10.259, 8.913, 0.328], [9.829, 0.177, 9.237], [2.29, 2.919, 3.763], [9.176, 6.769, 7.935], [4.538, 9.669, 1.561], [8.245, 3.891, 4.406], [5.439, 6.124, 7.881], [6.503, 2.119, 3.516], [8.936, 1.356, 4.25]], "Si": [[10.582, 10.461, 10.674], [9.775, 2.294, 1.081], [5.15, 6.175, 1.83], [6.103, 4.603, 7.787], [8.066, 2.522, 3.567], [5.235, 3.627, 10.489], [1.622, 8.716, 7.465], [5.678, 8.887, 0.596], [5.821, 1.128, 4.602], [2.233, 6.365, 2.314], [9.654, 4.485, 4.92], [0.71, 3.621, 7.266], [4.51, 9.409, 8.661], [8.434, 0.31, 5.447], [5.549, 7.343, 6.815], [10.336, 7.409, 0.911], [4.151, 9.986, 3.08], [10.594, 6.35, 8.673], [2.843, 1.49, 4.4], [3.008, 7.688, 4.91], [8.287, 6.223, 6.698], [1.158, 3.673, 2.852], [10.508, 0.613, 7.802]], "Sr": [[4.052, 4.534, 4.985], [3.452, 1.129, 0.397], [3.475, 2.02, 7.588], [7.412, 1.045, 9.854], [8.17, 4.996, 0.354], [7.719, 7.737, 3.622]]}}, "structure_relaxed_by_dft": {"cubic_cell_side_angstrom": 10.701, "positions_angstrom": {"O": [[1.001, 7.213, 1.757], [1.974, 8.232, 5.98], [5.446, 8.817, 7.457], [6.946, 9.786, 0.489], [6.851, 0.866, 5.768], [0.573, 2.061, 7.901], [5.455, 5.732, 3.318], [9.735, 0.669, 1.018], [2.147, 3.817, 6.647], [5.418, 5.009, 0.722], [7.059, 7.197, 6.154], [9.234, 0.702, 6.8], [3.588, 6.738, 1.619], [0.979, 7.482, 8.254], [2.417, 6.513, 4.008], [0.033, 4.454, 3.723], [10.327, 6.386, 10.252], [2.194, 0.796, 5.67], [9.339, 2.974, 10.401], [0.713, 10.039, 7.441], [8.629, 2.845, 2.079], [2.04, 4.773, 2.142], [4.393, 1.891, 4.904], [10.186, 3.631, 6.141], [4.899, 8.476, 9.98], [3.791, 3.286, 9.85], [3.011, 9.104, 8.25], [0.296, 4.841, 8.261], [9.242, 6.013, 5.376], [5.825, 2.368, 0.514], [1.431, 0.153, 10.548], [4.769, 0.258, 8.991], [3.133, 0.57, 3.031], [4.371, 7.117, 5.707], [5.495, 10.428, 3.86], [6.355, 4.07, 9.301], [6.042, 7.482, 1.459], [9.066, 6.887, 1.72], [7.606, 4.86, 7.185], [0.524, 2.698, 1.745], [8.447, 9.528, 4.942], [5.217, 3.659, 6.888], [3.49, 8.802, 3.857], [10.294, 8.911, 0.325], [9.812, 0.176, 9.242], [2.211, 2.842, 3.805], [9.184, 6.791, 7.915], [4.491, 9.664, 1.529], [8.236, 3.916, 4.368], [5.443, 6.131, 7.877], [6.508, 2.168, 3.501], [8.924, 1.356, 4.261]], "Si": [[10.618, 10.463, 10.65], [9.794, 2.289, 1.047], [5.102, 6.162, 1.84], [6.095, 4.608, 7.782], [8.08, 2.525, 3.554], [5.209, 3.64, 10.478], [1.649, 8.747, 7.493], [5.688, 8.877, 0.642], [5.822, 1.163, 4.566], [2.217, 6.367, 2.355], [9.641, 4.483, 4.914], [0.693, 3.6, 7.238], [4.533, 9.407, 8.699], [8.418, 0.307, 5.445], [5.558, 7.351, 6.828], [10.321, 7.399, 0.881], [4.156, 10.0, 3.057], [10.603, 6.356, 8.643], [2.826, 1.441, 4.422], [3.046, 7.712, 4.93], [8.288, 6.237, 6.693], [1.149, 3.65, 2.871], [10.488, 0.609, 7.81]], "Sr": [[4.026, 4.511, 4.98], [3.461, 1.157, 0.403], [3.483, 2.012, 7.61], [7.364, 1.011, 9.937], [8.148, 4.949, 0.36], [7.735, 7.798, 3.553]]}}, "run_times": ["a learned potential's quench at 7 K/ps in LAMMPS, 4 melts to a run, 4 runs (398 to 400 atoms): 2,931 to 3,392 s each on 4 vCPUs (AMD EPYC, Intel Xeon).", "a learned potential's quench of 6 small cells in LAMMPS (81 atoms): 222 s on 4 vCPUs (AMD EPYC).", "r²SCAN relaxation, 6 runs (79 to 81 atoms): 47 to 83 s each on 16 vCPUs (Intel Xeon).", "r²SCAN single point, 6 runs (79 to 81 atoms): 5 to 17 s each on 16 vCPUs (AMD EPYC, Intel Xeon).", "HSE06 single point, 6 runs (79 to 81 atoms): 14 to 34 s each on 16 vCPUs (Intel Xeon)."]}